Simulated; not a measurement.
{"reaction": "HfF4 + Al(C2H5)3 → Hf(C2H5)F3 + Al(C2H5)2F", "what": "Exchange of ligands in the gas: F on Hf changes places with C2H5 on the Al of Al(C2H5)3.", "about": "One reaction of two uncharged molecules in the gas. The first is a precursor for atomic layer or chemical vapour deposition, a fragment of one or the product of its earlier exchanges, and the other a co-reactant, etchant, by-product or radical that it may meet. Such reactions run where doses overlap, and are only analogues of those on a surface. The reaction was listed by rule, so the same pair may react faster in another way, and its molecules may never have been made. Each is taken as a monomer, though some, such as BH3 and many of Al's, dimerise. Formulas show which atoms are joined, and no multiple bonds.", "method": {"program": "PySCF 2.15.1, in Gaussian basis sets with density fitting. Elements beyond Kr have scalar-relativistic core potentials, and lighter ones no relativity.", "search": "The learned potential OrbMol-v2 searched each molecule's shapes, conformers and spins. It sought the path from random guesses with the bonds half made, and by drawing the free molecules together, and followed each saddle down on both sides. Isomers of one complex are taken to interconvert freely.", "structures": "The lowest few forms of each molecule and the lowest path's saddles were relaxed in ωB97X-D3(BJ), in def2-TZVP with def2-SVP on C and H. So were that path's intermediates, and the reactants' complex and the deepest one where the potential binds them by over 34 kJ/mol, in one whole spin. That functional also gave the harmonic vibrations (by finite differences), the dipoles, the Mayer bond orders and the Hirshfeld charges, whose free atoms are spherical, spin-restricted Hartree–Fock ones.", "energies": "Single points on those structures in def2-TZVPD, with no counterpoise correction. ωB97M-V is the main method, and each molecule has the spin that is lowest in it. Open shells are unrestricted, and so is a singlet saddle, pair's complex or molecule with a partly filled d shell, where ωB97X-D3(BJ) finds that lower. Those states were tested for stability only in that functional, from which the others start. The d⁰ molecules of Cr, Ru and Os were tested too, unless a doubt says otherwise, but are taken as open shells only where all four functionals prefer that by 8 kJ/mol or more, since exact exchange favours it. Other singlet molecules are restricted and untested. r²SCAN has no exact exchange, and usually puts barriers too low. Spin–orbit coupling is left out, but for the levels of free O, OH and halogen atoms, which are from separate first-order PBE0 runs in our DFT code.", "CCSD(T)": "On restricted Hartree–Fock orbitals with a frozen core, in def2-TZVPP, plus MP2's change on going to def2-QZVPP. It isn't extrapolated to a complete basis. Transition metals' outer s and p shells, and the d shells of Ga to Br and In to I, are correlated in these valence bases with no counterpoise correction, which overbinds their saddles and complexes (by up to 26 kJ/mol, or 39%, in a few tests in MP2).", "thermal_terms": "Ideal gases at 1 bar, of rigid rotors with unscaled harmonic vibrations, each in one conformer. The entropy of modes under about 100 cm⁻¹ is damped by Grimme's formula. All the methods share these terms.", "rates": "Transition-state theory from the free reactants over each saddle, with Eckart's tunnelling. That is in series with their meeting, as hard spheres 5 Å across, and with the products' parting, by detailed balance with such a meeting (or for a single product, with its falling apart at kT/h). They're forward rates, in the limit of high pressure, with any complex in a steady state. An error of 10 kJ/mol changes one eightfold at 300 °C. The shared entropies' error can be tenfold too, and isn't in the spread."}, "known_errors": ["Against measurements on small molecules, ωB97M-V missed three of our five marks. Its reaction enthalpies are off by 7 kJ/mol on average (8%) in 27 cases with no transition metal, which passed, and by 20 (24%) in 14 with one, which missed. Its 16 rates of abstraction are off threefold on average, which passed. Its 12 other rates are off twentyfold, and their changes between like cases by 106%, which missed. The worst are its only two of transition metals: Ti(NMe2)4 with NH3 is ten million times too slow, for no known reason, and Fe(CO)4 with H2, which changes spin, 20,000 times too fast. Its 20 activation energies are off by 7 kJ/mol (42%), which missed. In that order CCSD(T), which lacks that Ti case, is off by 6%, 16%, elevenfold, eightfold and 21%. Four more cases have no calculated rate. Nearly all the rates are of silanes and germanes, and none is of Mo, W, Ru, Rh or Ir, nor of an exchange between centres, a silylation, an addition to an oxo or a transfer of O.", "In 47 random cases with a rate, most of them small, a separate search from other random starts gave one over ten times higher in 1 (2%), by 300,000 times, and over ten times lower in 2.", "DFT refines only the potential's lowest saddle for a stage, unless that fails. "], "molecules": {"HfF4": {"spin": "singlet", "reacting_bonds": ["Hf–F 1.90 Å, order 0.98"], "charges_e": ["Hf +1.07"], "dipole_D": 0.01, "symmetry_number": 12}, "Al(C2H5)3": {"spin": "singlet", "reacting_bonds": ["Al–C 1.96 Å, order 1.03"], "charges_e": ["Al +0.57"], "dipole_D": 0.0, "symmetry_number": 3}, "Hf(C2H5)F3": {"spin": "singlet", "reacting_bonds": ["Hf–C 2.20 Å, order 1.00"], "charges_e": ["Hf +0.95"], "dipole_D": 1.25, "symmetry_number": 1}, "Al(C2H5)2F": {"spin": "singlet", "reacting_bonds": ["Al–F 1.67 Å, order 1.06"], "charges_e": ["Al +0.63"], "dipole_D": 1.93, "symmetry_number": 1}}, "reaction_enthalpy_at_298_K_kJ_mol": {"ωB97M-V": 12.8, "PW6B95-D3(BJ)": 9.9, "PBE0-D3(BJ)": 12.6, "r²SCAN-D4": 13.1, "CCSD(T)": 9.2, "range": "3.9 kJ/mol, 34% of their mean size", "signs": "agree"}, "of_which_zero_point_kJ_mol": -0.1, "reaction_entropy_at_298_K_J_mol_K": 33.0, "ωB97M-V_reaction_free_energy_at_1_bar_kJ_mol": {"100 °C": 0.6, "200 °C": -2.5, "300 °C": -5.5, "400 °C": -8.6}, "paths": [{"whole_spin": "singlet", "tries": 132, "path": "The lowest found. A lower one may exist.", "stages": [{"no_saddle_in_DFT": "The potential has one between the reactants' complex and an intermediate with both the old and the new bonds. DFT converged no saddle from it.", "electronic_energy_of_the_potentials_saddle_over_the_free_reactants_kJ_mol": {"ωB97M-V": -97.3, "PW6B95-D3(BJ)": -100.9, "PBE0-D3(BJ)": -91.1, "r²SCAN-D4": -96.8, "range": "9.8 kJ/mol, 10% of their mean size", "signs": "agree"}}, {"saddle_between": "an intermediate with both the old and the new bonds and the products' complex, by descents on the potential, whose saddle is like this one", "imaginary_mode_cm-1": "39i", "enthalpy_over_the_free_reactants_at_298_K_kJ_mol": {"ωB97M-V": -53.4, "PW6B95-D3(BJ)": -54.5, "PBE0-D3(BJ)": -44.9, "r²SCAN-D4": -49.1, "range": "9.6 kJ/mol, 19% of their mean size", "signs": "agree"}, "of_which_zero_point_kJ_mol": 4.7, "entropy_at_298_K_J_mol_K": -169.7, "parting": ["Hf–F 2.27 Å, order 0.26", "Al–C 3.57 Å, order 0.00"], "forming": ["Hf–C 2.24 Å, order 0.96", "Al–F 1.72 Å, order 0.77"], "charge_on_the_first_reactants_atoms_e": -0.23, "structure_Å": "Hf 0.00 0.00 0.00; F -0.53 1.67 -0.78; F 0.70 -1.91 1.00; F -1.01 -1.25 -1.06; F -0.32 0.37 1.88; Al 1.92 -2.03 2.22; C 2.74 -0.42 2.89; H 2.23 0.48 2.51; H 2.57 -0.41 3.99; C 4.25 -0.34 2.61; H 4.46 -0.28 1.52; H 4.71 0.55 3.06; H 4.79 -1.22 3.00; C 2.14 0.13 -0.62; H 2.78 -0.66 -0.18; H 2.13 -0.09 -1.71; C 2.78 1.51 -0.39; H 2.82 1.77 0.68; H 2.20 2.31 -0.89; H 3.81 1.57 -0.78; C 2.26 -3.87 2.70; H 2.43 -4.46 1.79; H 1.32 -4.28 3.12; C 3.42 -4.06 3.70; H 3.53 -5.11 4.01; H 3.27 -3.47 4.62; H 4.38 -3.74 3.26"}], "lowest_complexes_found": [{"what": "the products' complex", "enthalpy_over_the_free_reactants_at_298_K_kJ_mol": {"ωB97M-V": -144.2, "PW6B95-D3(BJ)": -147.2, "PBE0-D3(BJ)": -132.7, "r²SCAN-D4": -144.0, "range": "14.5 kJ/mol, 10% of their mean size", "signs": "agree"}, "entropy_at_298_K_J_mol_K": -168.4, "parting": ["Hf–F 2.14 Å, order 0.43", "Al–C 4.37 Å, order 0.00"], "forming": ["Hf–C 2.19 Å, order 1.04", "Al–F 1.82 Å, order 0.58"], "other_bonds_between_the_two": ["F–Al 1.82 Å, order 0.58"], "charge_on_the_first_reactants_atoms_e": -0.12}, {"what": "an intermediate with both the old and the new bonds", "enthalpy_over_the_free_reactants_at_298_K_kJ_mol": {"ωB97M-V": -106.3, "PW6B95-D3(BJ)": -112.0, "PBE0-D3(BJ)": -100.3, "r²SCAN-D4": -107.7, "range": "11.7 kJ/mol, 11% of their mean size", "signs": "agree"}, "entropy_at_298_K_J_mol_K": -186.7, "parting": ["Hf–F 2.18 Å, order 0.39", "Al–C 2.03 Å, order 0.72"], "forming": ["Hf–C 2.58 Å, order 0.36", "Al–F 1.80 Å, order 0.64"], "other_bonds_between_the_two": ["Hf–Al 2.69 Å, order 0.16", "Hf–C 2.60 Å, order 0.34"], "charge_on_the_first_reactants_atoms_e": -0.22}]}], "rates": {"°C": [100, 200, 300, 400], "log10_rate_constant_cm3_per_molecule_and_s": {"ωB97M-V": [-9.9, -9.9, -10.3, -10.8], "PW6B95-D3(BJ)": [-9.8, -9.8, -10.2, -10.7], "PBE0-D3(BJ)": [-10.0, -10.3, -11.0, -11.5], "r²SCAN-D4": [-10.0, -10.1, -10.6, -11.1], "range": [0.2, 0.5, 0.8, 0.8]}, "ωB97M-V_log10_chance_per_collision": [-0.3, -0.3, -0.8, -1.4], "ωB97M-V_limited_at_300_°C_by": "a saddle", "ωB97M-V_tunnelling_factor_at_the_highest_saddle": [1.0, 1.0, 1.0, 1.0]}, "doubts": ["Some of these results are doubtful; see the notes after them."], "notes_on_the_results": {"doubts": ["A stage of the singlet path has no saddle in DFT, and its rate takes that stage to be no bottleneck.", "Its highest saddle lies below the free reactants in electronic energy, where transition-state theory overstates the rate. No barrier was sought on the way into the complex before it.", "At 100 °C and 1 bar a complex's free energy in ωB97M-V is 81 kJ/mol under both the free reactants' and the products'. So once collisions have cooled it the pair can be held there, and the products may come far more slowly than this rate, which counts only free reactants."]}, "run_times": ["search over shapes, conformers and spins, with the learned potential OrbMol-v2, 4 runs (5 to 22 atoms): 16 to 98 s each on 4 vCPUs (AMD EPYC, Intel Xeon).", "ωB97X-D3(BJ) relaxations and vibrations, and single points in four functionals, in PySCF, 4 runs (5 to 22 atoms): 80 to 856 s each on 8 vCPUs (AMD EPYC, Intel Xeon).", "search for a reaction's path, with the learned potential OrbMol-v2 (27 atoms): 1,806 s on 16 vCPUs (AMD EPYC).", "ωB97X-D3(BJ) saddle search and vibrations, and single points in four functionals, in PySCF, 2 runs (27 atoms): 4,043 to 5,237 s each on 16 vCPUs (AMD EPYC, Intel Xeon).", "ωB97X-D3(BJ) relaxation of a complex, its vibrations, and single points in four functionals, in PySCF, 3 runs (27 atoms): 2,673 to 3,952 s each on 16 vCPUs (AMD EPYC).", "CCSD(T) in a triple-zeta basis, and MP2 in that and a quadruple-zeta one, in PySCF (5 atoms): 209 s on 8 vCPUs (AMD EPYC).", "CCSD(T) in a triple-zeta basis, and MP2 in that and a quadruple-zeta one, in PySCF (22 atoms): 1,993 s on 32 vCPUs (AMD EPYC).", "CCSD(T) in a triple-zeta basis, and MP2 in that and a quadruple-zeta one, in PySCF, 2 runs (11 to 16 atoms): 665 to 998 s each on 16 vCPUs (AMD EPYC, Intel Xeon)."]}